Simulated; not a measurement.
{"material": "Pm-3m YMg(100) on Ibam Na₃AgO₂(001)", "family": "metals on semiconductors and insulators", "design": {"substrate": "Na3AgO2", "film": "YMg", "fit": 1}, "method": "One abrupt interface between two stoichiometric slabs in vacuum, at 0 K, with the film strained to the substrate. Each crystal was relaxed beforehand in r²SCAN+rVV10 in VASP. The learned potential PET-MAD ranked its faces and endings, and with D3 chose the arrangement, and but for a ferromagnet set the film's thinning and inner displacements and each slab's far face, which DFT holds as they are. r²SCAN+rVV10 in our DFT code (PAW, 480 eV, dipole correction) relaxed up to 6 Å on each side of the interface, and the same atoms of each slab alone, for up to three pairs of endings. The values are those of the pair with the highest work of separation less what its two cuts cost in the potential. Band edges are those of the unstrained bulk crystals in HSE06, plus any spin–orbit shift from r²SCAN in VASP, lined up by the atoms' potentials in each slab's middle, and followed to the interface along any field there.", "check_against_measurements": {"summary": "The barriers were compared with published measurements on 249 pairs, whatever face was measured and with a pair's two barriers related by its measured gap, and were 0.45 eV off for electrons and 0.53 for holes (root mean square), with the largest misses on wide gaps. Their differences between two substrates under one metal beat predicting none, though for electrons only narrowly without the gaps of over 5 eV, but those between two metals on one substrate didn't: they were 0.44 eV off against 0.38, though 70% of those measured at 0.2 eV or more had the right sign. The works were compared with those of 62 pairs, mostly from liquid drops on ceramics or glass and then raised by 28% (the median by which the solid metals' calculated surface energies exceed their liquids' measured surface tensions), and were 0.76 J/m² too high on average, most of all on nitrides, SiC and diamond, and their differences were worse than predicting none (1.04 against 0.54 J/m²). The dipole is unchecked. Where two metals' barriers were calculated to differ by 0.65 eV or more, the measured difference was typically a third of that, so a ranking of metals is the calculation's, and may not hold in real contacts. The 25 electron barriers that were calculated at 0.6 eV or less, with 1.5 eV or more for holes, were 0.5 eV too low on average. About a fifth of the library was added after this comparison: most of its magnets, ordered alloys and semimetals, every crystal of over 24 atoms, and those with Pr, Nd or a noble gas. Eleven electron barriers with those metals, seven of them Cr's, were then 0.77 eV off, or 0.43 without Cr on BN, which was 2.2 eV too low. Three more were stopped unfinished.", "properties": {"electron barrier": {"bar": "missed, with an error in a change of substrate of 0.63 eV, against a bar of 0.40 and 1.31 for predicting no change", "least_change_taken_as_resolved": "0.65 eV"}, "hole barrier": {"bar": "missed, with an error in a change of substrate of 0.80 eV, against a bar of 0.40 and 1.71 for predicting no change", "least_change_taken_as_resolved": "0.8 eV"}}, "failed": {"a barrier's change between two metals on one substrate": "an error of 0.44 eV, against a bar of 0.40 and 0.38 for predicting no change", "work of separation": "an error in a change of 1.04 J/m², against a bar of 0.45 and 0.54 for predicting no change"}}, "warnings": ["Nothing tests whether the two crystals would react, or whether this interface could be grown. Other faces, endings or oxygen contents can give very different values."], "caution": "Some of these results are doubtful; see the notes after them.", "substrate": {"formula": "Na3AgO2", "space_group": "Ibam", "lattice_lengths_A": [5.398, 10.775, 5.832], "face": "(001)", "cells_in_the_ending": 1, "outer_planes_before_relaxing": "Na₃, Ag₂O₄ at 1.5 Å, Na₆ at 2.9 Å", "hse06_gap_eV": 2.29, "spin_orbit_coupling_included": true, "bare_ionisation_energy_eV": 2.64, "bare_electron_affinity_eV": 0.35}, "film": {"formula": "YMg", "space_group": "Pm-3m", "lattice_lengths_A": [3.802, 3.802, 3.802], "face": "(100)", "cells_in_the_ending": 1, "outer_planes_before_relaxing": "Y, Mg at 1.9 Å", "bare_work_function_eV": 3.03}, "fit": "4 cells of YMg(100) on 1 of Na₃AgO₂(001), with [011] along [100], in 58.2 Å² and 128 atoms; the film is strained by +0.4% and +0.2% in the plane and −0.2% along its normal", "values": {"electron_barrier_eV": 0.12, "hole_barrier_eV": 2.18, "work_of_separation_J_per_m2": 2.31, "shortest_distance_across_A": 2.07, "interface_dipole_eV": 2.56}, "standard_errors": {"electron_barrier_eV": 0.2, "hole_barrier_eV": 0.2}, "definitions": {"electron_barrier_eV": "The substrate's conduction edge less the Fermi level.", "hole_barrier_eV": "The Fermi level less the substrate's valence edge.", "work_of_separation_J_per_m2": "The energy to part the interface into two relaxed slabs, with the film still strained.", "shortest_distance_across_A": "The shortest distance between an atom of the substrate and one of the film.", "interface_dipole_eV": "How far joining raises the film's levels against the substrate's, from where a common vacuum level puts them.", "standard_errors": "Rough allowances for tied endings, a field in a slab or charge in r²SCAN's bands. They aren't statistical, and leave out the method's own error."}, "search": ["the learned potential PET-MAD, with D3's dispersion, relaxed 32 placings of 2 pairs of endings, and has a work of separation of 2.52 J/m² for this one", "Na₃AgO₂ ends, before relaxing and in one cell of its face, in Na₃, Ag₂O₄ at 1.5 Å, Na₆ at 2.9 Å", "YMg ends, before relaxing and in one cell of its face, in Y, Mg at 1.9 Å"], "other_endings": ["in the same DFT with YMg ending in Mg, Y at 1.9 Å, which ranks 0.78 J/m² behind: electron barrier 0.18 eV, hole barrier 2.11 eV, dipole +3.06 eV and work of separation 1.53 J/m²"], "bonding": "shortest distance across 2.07 Å (Y–O, the film's atom first); contacts within 1.17 times their covalent radii and 0.7 Å of both atoms' shortest: Y–O 6.9 per nm² at 2.07–2.15 Å, Y–Na 1.7 per nm² at 2.84 Å, Mg–Ag 1.7 per nm² at 2.93 Å, Mg–Na 1.7 per nm² at 3.52 Å", "structure": {"cell_A": [[5.398, 0.0, 0.0], [0.0, 10.775, 0.0], [0.0, 0.0, 50.4]], "symbols": "Na Na Na Ag Ag O O O O Na Na Na Na Na Na Ag Ag O O O O Na Na Na Na Na Na Ag Ag O O O O Na Na Na Na Na Na Ag Ag O O O O Na Na Na Na Na Na Ag Ag O O O O Na Na Na Na Na Na Ag Ag O O O O Na Na Na Na Na Na Ag Ag O O O O Na Na Na Na Na Na Ag Ag O O O O Na Na Na Mg Y Mg Y Mg Y Mg Y Mg Y Mg Y Mg Y Mg Y Mg Y Mg Y Mg Y Mg Y Mg Y Mg Y Mg Y Mg Y", "substrate_atoms": 96, "positions_from_the_learned_potential_A": [[2.69, 5.38, 6.6], [0.51, 8.64, 6.74], [4.89, 2.13, 6.74], [2.7, 10.77, 7.73], [5.4, 5.38, 7.77], [1.22, 1.41, 7.9], [4.18, 9.36, 7.9], [3.95, 3.95, 7.82], [1.44, 6.82, 7.82], [0.0, 10.77, 9.24], [2.7, 5.38, 9.35], [0.06, 2.81, 9.34], [2.72, 2.58, 9.16], [5.34, 7.96, 9.34], [2.68, 8.19, 9.15], [5.4, 5.39, 10.73], [2.7, 10.77, 10.7], [3.9, 6.83, 10.73], [1.5, 3.94, 10.73], [1.22, 9.3, 10.71], [4.18, 1.47, 10.71], [2.7, 5.39, 12.17], [0.0, 0.0, 12.17], [2.7, 8.19, 12.17], [0.0, 7.97, 12.17], [2.7, 2.59, 12.17], [0.0, 2.8, 12.17], [2.7, 0.0, 13.63], [0.0, 5.39, 13.63], [1.21, 1.46, 13.63], [4.19, 9.31, 13.63], [3.91, 3.93, 13.63], [1.49, 6.85, 13.63], [0.0, 0.0, 15.08], [2.7, 5.39, 15.08], [0.0, 2.8, 15.08], [2.7, 2.59, 15.08], [0.0, 7.97, 15.08], [2.7, 8.19, 15.08], [0.0, 5.39, 16.54], [2.7, 0.0, 16.54], [3.91, 6.85, 16.54], [1.49, 3.93, 16.54], [1.21, 9.31, 16.54], [4.19, 1.46, 16.54], [2.7, 5.39, 18.0], [0.0, 0.0, 18.0], [2.7, 8.19, 18.0], [0.0, 7.97, 18.0], [2.7, 2.59, 18.0], [0.0, 2.8, 18.0], [2.7, 0.0, 19.46], [0.0, 5.39, 19.46], [1.21, 1.46, 19.46], [4.19, 9.31, 19.46], [3.91, 3.93, 19.46], [1.49, 6.85, 19.46], [0.0, 0.0, 20.92], [2.7, 5.39, 20.92], [0.0, 2.8, 20.92], [2.7, 2.59, 20.92], [0.0, 7.97, 20.92], [2.7, 8.19, 20.92], [0.0, 5.39, 22.37], [2.7, 0.0, 22.37], [3.91, 6.85, 22.37], [1.49, 3.93, 22.37], [1.21, 9.31, 22.37], [4.19, 1.46, 22.37], [2.7, 5.39, 23.83], [0.0, 0.0, 23.83], [2.7, 8.19, 23.83], [0.0, 7.97, 23.83], [2.7, 2.59, 23.83], [0.0, 2.8, 23.83], [2.78, 0.01, 25.29], [5.36, 5.39, 25.26], [1.24, 1.45, 25.36], [4.19, 9.23, 25.35], [3.86, 3.98, 25.39], [1.44, 6.85, 25.32], [0.24, 10.47, 26.66], [2.42, 5.46, 26.87], [0.01, 2.84, 26.58], [2.74, 2.7, 26.81], [5.22, 7.65, 26.77], [2.51, 8.25, 26.8], [1.3, 6.87, 29.43], [3.06, 0.22, 27.99], [3.69, 6.78, 28.44], [1.44, 3.92, 28.29], [0.92, 8.92, 28.34], [4.28, 2.43, 28.56], [0.96, 1.74, 28.71], [4.24, 8.9, 28.89], [4.57, 4.63, 28.32], [4.05, 9.55, 43.8], [1.35, 9.55, 41.86], [4.05, 9.55, 39.96], [1.34, 9.55, 38.09], [4.04, 9.55, 36.2], [1.36, 9.56, 34.3], [4.1, 9.51, 32.32], [1.4, 9.64, 30.29], [4.05, 4.17, 43.8], [1.35, 4.17, 41.86], [4.05, 4.17, 39.96], [1.34, 4.17, 38.09], [4.04, 4.17, 36.2], [1.37, 4.18, 34.31], [4.12, 4.12, 32.44], [1.46, 4.15, 30.38], [1.35, 1.47, 43.8], [4.04, 1.47, 41.86], [1.35, 1.47, 39.96], [4.04, 1.47, 38.09], [1.34, 1.47, 36.2], [4.02, 1.45, 34.32], [1.25, 1.5, 32.36], [3.95, 1.6, 30.43], [1.35, 6.86, 43.8], [4.04, 6.86, 41.86], [1.35, 6.86, 39.96], [4.04, 6.86, 38.09], [1.34, 6.86, 36.2], [4.03, 6.86, 34.33], [1.3, 6.9, 32.36], [3.98, 6.68, 30.59]], "relaxed_positions_A": [[2.69, 5.38, 6.6], [0.51, 8.64, 6.74], [4.89, 2.13, 6.74], [2.7, 10.77, 7.73], [5.4, 5.38, 7.77], [1.22, 1.41, 7.9], [4.18, 9.36, 7.9], [3.95, 3.95, 7.82], [1.44, 6.82, 7.82], [0.0, 10.77, 9.24], [2.7, 5.38, 9.35], [0.06, 2.81, 9.34], [2.72, 2.58, 9.16], [5.34, 7.96, 9.34], [2.68, 8.19, 9.15], [5.4, 5.39, 10.73], [2.7, 10.77, 10.7], [3.9, 6.83, 10.73], [1.5, 3.94, 10.73], [1.22, 9.3, 10.71], [4.18, 1.47, 10.71], [2.7, 5.39, 12.17], [0.0, 0.0, 12.17], [2.7, 8.19, 12.17], [0.0, 7.97, 12.17], [2.7, 2.59, 12.17], [0.0, 2.8, 12.17], [2.7, 0.0, 13.63], [0.0, 5.39, 13.63], [1.21, 1.46, 13.63], [4.19, 9.31, 13.63], [3.91, 3.93, 13.63], [1.49, 6.85, 13.63], [0.0, 0.0, 15.08], [2.7, 5.39, 15.08], [0.0, 2.8, 15.08], [2.7, 2.59, 15.08], [0.0, 7.97, 15.08], [2.7, 8.19, 15.08], [0.0, 5.39, 16.54], [2.7, 0.0, 16.54], [3.91, 6.85, 16.54], [1.49, 3.93, 16.54], [1.21, 9.31, 16.54], [4.19, 1.46, 16.54], [2.7, 5.39, 18.0], [0.0, 0.0, 18.0], [2.7, 8.19, 18.0], [0.0, 7.97, 18.0], [2.7, 2.59, 18.0], [0.0, 2.8, 18.0], [2.7, 0.0, 19.46], [0.0, 5.39, 19.46], [1.21, 1.46, 19.46], [4.19, 9.31, 19.46], [3.91, 3.93, 19.46], [1.49, 6.85, 19.46], [0.0, 0.0, 20.92], [2.7, 5.39, 20.92], [0.0, 2.8, 20.92], [2.7, 2.59, 20.92], [0.0, 7.97, 20.92], [2.7, 8.19, 20.92], [0.0, 5.39, 22.37], [2.7, 0.0, 22.37], [3.91, 6.85, 22.37], [1.49, 3.93, 22.37], [1.21, 9.31, 22.37], [4.19, 1.46, 22.37], [2.7, 5.39, 23.83], [0.0, 0.0, 23.83], [2.7, 8.19, 23.83], [0.0, 7.97, 23.83], [2.7, 2.59, 23.83], [0.0, 2.8, 23.83], [2.83, 0.04, 25.31], [5.36, 5.39, 25.24], [1.22, 1.47, 25.31], [4.22, 9.19, 25.33], [3.85, 3.99, 25.36], [1.45, 6.84, 25.32], [0.3, 10.42, 26.63], [2.41, 5.49, 26.92], [-0.07, 2.79, 26.58], [2.66, 2.74, 26.79], [5.23, 7.61, 26.81], [2.53, 8.29, 26.8], [1.28, 6.88, 29.49], [3.18, 0.32, 28.02], [3.72, 6.76, 28.46], [1.4, 3.94, 28.3], [0.95, 8.93, 28.38], [4.23, 2.43, 28.6], [0.93, 1.71, 28.67], [4.21, 8.92, 28.9], [4.56, 4.61, 28.31], [4.04, 9.54, 43.87], [1.33, 9.54, 41.94], [4.03, 9.55, 40.03], [1.33, 9.55, 38.17], [4.03, 9.55, 36.27], [1.35, 9.54, 34.34], [4.08, 9.53, 32.36], [1.39, 9.68, 30.29], [4.04, 4.16, 43.87], [1.33, 4.16, 41.94], [4.03, 4.16, 40.03], [1.33, 4.16, 38.17], [4.03, 4.16, 36.27], [1.35, 4.19, 34.34], [4.08, 4.15, 32.54], [1.43, 4.13, 30.38], [1.34, 1.46, 43.87], [4.03, 1.46, 41.94], [1.34, 1.47, 40.03], [4.03, 1.47, 38.17], [1.33, 1.47, 36.27], [4.0, 1.43, 34.36], [1.27, 1.48, 32.44], [3.96, 1.69, 30.51], [1.34, 6.85, 43.87], [4.03, 6.85, 41.94], [1.34, 6.85, 40.03], [4.03, 6.85, 38.17], [1.33, 6.85, 36.27], [4.03, 6.86, 34.38], [1.29, 6.89, 32.42], [3.97, 6.64, 30.59]], "largest_force_eV_per_A": 0.031}, "notes_on_the_results": {"known_limit": "An outer plane is only partly filled on Na₃AgO₂(001) (which keeps Na₃ of a plane of Na₆). Such a face's bare levels may be far from a real surface's, and so may the line-up where the crystals hardly bond. The crystals have begun to react or mix, which the values include, where atoms have lost at least half of their shortest bonds to their own crystal and are bonded to the other: 1 Ag of Na₃AgO₂ (from O to Y). Against measurements of liquid metals on crystals with a gap, this method's works of separation did worse than predicting no change. They are those of ideal, clean faces, and can be many times the measured ones, above all on diamond, SiC and nitrides. Where a line on other endings gives only their values, their warnings weren't printed. Such an ending may have a field, charge in its bands, next to no gap or rearranged atoms, as about half of those in a test of junctions did. Our DFT code often warns that a k-mesh, which is shifted off Γ, lacks the crystal's symmetry. For 107 bulk crystals with that warning, the HSE06 gaps were within 0.1 eV of VASP's. Its effect on the slabs is untested.", "warnings": ["The Fermi level has reached r²SCAN's own conduction band, whose carriers hold it back, so the barriers are less sure. The edges are read just behind the relaxed atoms.", "The interface has rearranged, moving an atom of Na in Na₃AgO₂ by 3.1 Å. The work includes that, and another search could end elsewhere."]}, "run_times": ["structure search with the learned potential PET-MAD and D3 (128 atoms): 358 s on 16 vCPUs (AMD EPYC).", "r²SCAN+rVV10 potentials and edges of a bulk crystal in our DFT code (12 atoms): 8 s on 16 vCPUs (AMD EPYC).", "HSE06 band edges of a bulk crystal in our DFT code (12 atoms): 28 s on 16 vCPUs (Intel Xeon).", "r²SCAN+rVV10 relaxation of a slab in our DFT code, 2 runs (128 atoms): 1,526 to 3,107 s each on 16 vCPUs (AMD EPYC).", "r²SCAN+rVV10 single point of a slab in our DFT code, 2 runs (128 atoms): 1,997 to 2,088 s each on 16 vCPUs (AMD EPYC).", "r²SCAN+rVV10 relaxation of a slab in our DFT code, 3 runs (32 to 96 atoms): 28 to 75 s each on 16 vCPUs (AMD EPYC, Intel Xeon).", "r²SCAN+rVV10 single point of a slab in our DFT code, 3 runs (32 to 96 atoms): 31 to 123 s each on 16 vCPUs (AMD EPYC, Intel Xeon)."]}